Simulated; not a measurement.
{"formula": "Rh2Cm5O12", "space_group": "C2/m", "property": "Bader charges", "method": {"name": "r²SCAN, with Bader's analysis of the density", "program": "our DFT code", "known_error": "In our tests on over 100 crystals, our DFT code's and VASP's mean charges of an element differed by 0.01 e in the median, and by about 0.3 e at most, in perchlorates, where our DFT code's match a calculation with all the electrons."}, "notes": ["Sites are numbered by element in the order of the structure's list, and are given only where an element's atoms differ by 0.05 e or more.", "A Bader charge is not an oxidation state: in a salt it's usually smaller, and in an alloy it also counts how the atoms share the space.", "Our own script averages the atoms' charges, and gives any maximum of the density on a bond between two like atoms of a non-metal or metalloid to those atoms.", "Electrons between the atoms, as in an electride, count as an atom's unless the density has a maximum there.", "The values leave out spin–orbit coupling.", "The remaining notes are on the crystal's structure and ground state.", "Nearly all the compounds of Cm from which the hull is built are copies of like elements' compounds, so a missing competing phase is likelier than usual.", "Without a U, r²SCAN can turn an insulating oxide or halide with moments into a metal.", "The magnetic orders were compared without spin–orbit coupling, which is strong on Rh, and can change which is lowest.", "r²SCAN can give a metal moments that are too large, or that the real one lacks, and can choose the wrong order."], "values": {"mean_charges_e": {"Rh": 1.62, "Cm": 2.17, "O": -1.18}, "charges_of_unlike_sites_e": {"Cm1": 2.21, "Cm2": 2.15, "Cm3": 2.18, "O1": -0.98, "O2": -1.09, "O3": -1.34, "O4": -1.16}, "mean_basin_volumes_Å3": {"Rh": 10.7, "Cm": 17.0, "O": 13.2}}, "structure": {"cell": {"a": 12.579, "b": 5.987, "c": 7.37, "beta": 107.01}, "sites": [["Rh", "4g", 0, 0.2458, 0], ["Cm", "2c", 0, 0, 0.5], ["Cm", "4i", 0.3069, 0, 0.6449], ["Cm", "4i", 0.3079, 0, 0.1635], ["O", "4i", -0.0007, 0, 0.1771], ["O", "4i", 0.4994, 0, 0.1831], ["O", "8j", 0.1525, 0.2493, 0.5743], ["O", "8j", 0.1638, 0.2617, 0.0839]], "relaxed_in": "r²SCAN", "starting_structure": "a guess, made by putting other elements into another crystal's structure, with its cell estimated from like compounds, by learned potentials and a fit to DFT's volumes"}, "ground_state": {"method": "r²SCAN", "program": "our DFT code", "energy_above_hull_meV_per_atom": 0, "magnetic_order": "ferrimagnetic"}, "run_times": {"this_property": ["Our DFT code, r²SCAN single point with Bader charges (19 atoms, 360 k-points, spin-polarised): 1.7 min on 16 vCPUs (Intel Xeon)."]}}